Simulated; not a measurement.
{"formula": "Ce2CoRu", "space_group": "Pmmn", "property": "Bader charges", "method": {"name": "r²SCAN, with Bader's analysis of the density", "program": "our DFT code", "known_error": "In our tests on over 100 crystals, our DFT code's and VASP's mean charges of an element differed by 0.01 e in the median, and by about 0.3 e at most, in perchlorates, where our DFT code's match a calculation with all the electrons."}, "notes": ["Sites are numbered by element in the order of the structure's list, and are given only where an element's atoms differ by 0.05 e or more.", "A Bader charge is not an oxidation state: in a salt it's usually smaller, and in an alloy it also counts how the atoms share the space.", "Our own script averages the atoms' charges, and gives any maximum of the density on a bond between two like atoms of a non-metal or metalloid to those atoms.", "Electrons between the atoms, as in an electride, count as an atom's unless the density has a maximum there.", "The remaining notes are on the crystal's structure and ground state.", "r²SCAN leaves the 4f electron of trivalent Ce at the Fermi level, which can make an insulator a metal. A partly filled 4f shell has several states in r²SCAN, and a calculation can end in one that is up to 0.1 eV per atom above the lowest."], "values": {"mean_charges_e": {"Ce": 0.97, "Co": -0.81, "Ru": -1.13}, "charges_of_unlike_sites_e": {"Ce1": 0.93, "Ce2": 1.0}, "mean_basin_volumes_Å3": {"Ce": 21.3, "Co": 17.8, "Ru": 23.2}}, "structure": {"origin_choice": 2, "cell": {"a": 4.367, "b": 4.593, "c": 8.348}, "sites": [["Ce", "2a", 0.25, 0.25, 0.0845], ["Ce", "2b", 0.25, 0.75, 0.407], ["Co", "2a", 0.25, 0.25, 0.8406], ["Ru", "2b", 0.25, 0.75, 0.6727]], "relaxed_in": "r²SCAN", "starting_structure": "a guess, made by putting other elements into another crystal's structure, and relaxing or resizing it with learned potentials"}, "ground_state": {"method": "r²SCAN", "program": "our DFT code", "energy_above_hull_meV_per_atom": 0, "magnetic_order": "none"}, "run_times": {"this_property": ["Our DFT code, r²SCAN single point with Bader charges (8 atoms, 540 k-points): 2.5 min on 4 vCPUs (Intel Xeon)."]}}